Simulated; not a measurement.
{"title": "Electromigration barriers: the La vacancy in LaSi2", "crystal": {"formula": "LaSi2", "structure": "ThSi2 type", "space group": "I4_1/amd (141)", "r²SCAN conventional cell's edges in Å, and its angles": [4.376, 4.376, 13.696, 90.0, 90.0, 90.0]}, "method": "Plane-wave PAW DFT in our DFT code, in a periodic cell of 96 sites, at the perfect crystal's lattice at 0 K, with no spin–orbit coupling or zero-point energy. The learned potential PET-MAD proposed the starting structures, and gives none of the values. Structures and vibrations are r²SCAN's, without spin, with 0.25 eV of Gaussian smearing and k-points about 0.25 Å⁻¹ apart. Energies are single points on an interpolated mesh that is three times as fine, extrapolated from 0.15 eV of smearing to none, each with a search for lower electronic and magnetic states at 0.36 Å⁻¹. PBEsol and RPBE take those structures, scaled to their own volumes of the crystal. The smooth cutoff's middle is 360 eV in r²SCAN and 360 eV in the others. Each energy is corrected to zero pressure, by r²SCAN's stress and bulk modulus.", "lab_check": "This method missed its lab check. The main method differed from the measured values of 12 energies of vacancies' formation and migration by 12% on average; 5 elements' activation energies of self-diffusion by 3% on average; 5 elements' diffusion coefficients at high temperatures by a factor of 6.9 on average (all too low); 7 tracers' activation energies in compounds by 27% on average (5 too high); and 4 tracers' diffusion coefficients in compounds by a factor of 110 on average (all too low). Those are in Al, Co, Cu, Mo, MoSi2, Ni2Si, Ni3Al, NiAl, TiAl and W, and we found no firm value for Ru, Rh or Ir. Only the compounds' tracers were outside our limits. Compounds were taken as exactly stoichiometric, though a slight excess of one element can move their energies by more than these misses.", "our_tests": "In r²SCAN, in five or six crystals of high symmetry, cells of over twice the size moved 24 single defects' formation energies by 2% on average (0.13 eV at most), and 10 vacancies' barriers by 2% (0.08 eV). One of those cells' 9 searches for an interstitial missed its lowest form, by 0.2 eV. Denser k-points moved such energies by under 1% on average, and prefactors by up to threefold. A second search, on another potential, repeated 20 of 20 defects' barriers, and VASP's single points differed on 13 by under 1% on average (0.04 eV at most). A search can still miss a lower form or route. ", "about": "As this defect travels it carries 1 La atom the other way. A migration barrier is the highest saddle of the lowest route found on which the defect advances without end, over the lowest form that has the same atoms, which needn't lie on that route. How much it carries depends on its number too, so the activation energy adds its formation energy, with atoms taken from or given to the bulk. That is an effective energy at 300 °C, with the chemical potentials that the bulk's single defects set at the exact composition. Rates are from classical harmonic transition-state theory, with the forms in equilibrium with each other, and are poor for barriers under about 0.15 eV. All methods use r²SCAN's vibrations of all the free atoms, in which any mode under 1.0 THz counts as that, but for a saddle's unstable one. Diffusion is that of a walk on the listed hops. A hop with no prefactor of its own takes that of r²SCAN's limiting one, and a form with no vibrations of its own takes the entropy of r²SCAN's lowest. The walk's count of parallel paths can be threefold off. The temperatures stand for a working chip, an accelerated test and the hottest step in making its wiring, at zero pressure. The current's force isn't calculated here. Lengths are in Å, volumes in Å³, charges in e and moments in μB. Bader charges are rough, and are left out where the program found their basins unstable.", "search": {"about": "The potential tried hops of near atoms of either element into an empty site, and of two in a chain where one alone fell back. The defect had to stay within about 5 Å across, with at most three further misplaced atoms or empty sites. It sought no saddle over 7 eV. r²SCAN screened the likely hops by single points, and refined the lowest routes by climbing-image elastic bands.", "on the potential": {"forms": 102, "elastic bands": 415}, "in r²SCAN": {"single points": 16, "relaxations": 1, "elastic bands": 1}}, "effective formation energy of its lowest form, eV": {"r²SCAN": 0.75, "PBEsol": 0.91, "RPBE": 0.72, "spread": "0.19 eV, or 24% of their mean size"}, "supercell": [[8.7528, -8.7528, 0.0], [-8.7528, -8.7528, 0.0], [0.0, 0.0, -13.6957]], "perfect crystal, in r²SCAN": {"Si": {"mean Bader charge": -0.72, "mean Bader volume": 21.6}, "La": {"mean Bader charge": 1.43, "mean Bader volume": 22.4}}, "forms, with energies over each method's lowest": [{"form": 1, "energy, eV": {"r²SCAN": 0.0, "PBEsol": 0.0, "RPBE": 0.0}, "in r²SCAN": {"parts": [{"part": "La vacancy", "neighbours": {"Si": "4 at 3.09, 8 at 3.28"}, "neighbours in the perfect cell": {"Si": "4 at 3.14, 8 at 3.31"}, "neighbours' mean Bader charges": {"Si": -0.6}}], "structure": {"elements, in order": "Si64La31", "positions": [[-2.1877, -8.8176, -2.2512], [-2.1887, -10.9411, -5.6774], [-2.1888, -8.7339, -4.5791], [-2.189, -10.9412, -8.0181], [0.0179, -10.9413, -9.1177], [-0.0097, -13.1032, -12.5319], [-0.0686, -10.9413, -11.4462], [-0.0256, -13.1189, -1.1623], [2.1607, -8.7515, -2.248], [2.1815, -10.9409, -5.668], [2.1848, -8.7495, -4.5873], [2.1946, -10.9412, -8.0048], [2.1613, -13.131, -2.248], [-6.5648, -6.5649, -5.6773], [2.1834, -13.1325, -4.5873], [-6.5657, -6.5647, -8.0177], [-4.3808, -6.5682, -9.108], [-4.3641, -8.7784, -12.5331], [-4.3784, -6.592, -11.4471], [-4.3487, -8.7639, -1.1635], [-2.1867, -4.3795, -2.248], [-2.1879, -6.5564, -5.6921], [-2.1886, -4.3701, -4.5902], [-2.1887, -6.5708, -8.0287], [0.0032, -6.5683, -9.109], [-0.0112, -8.7807, -12.5338], [0.002, -6.5931, -11.4482], [-0.0264, -8.7642, -1.1641], [2.2172, -4.3779, -2.248], [2.1878, -6.5649, -5.6779], [2.1918, -4.38, -4.5872], [2.1876, -6.5647, -8.0182], [4.3723, -6.5619, -9.1087], [4.3786, -8.7395, -12.5269], [4.3747, -6.5363, -11.4477], [4.3639, -8.7537, -1.1689], [-2.1875, -13.0623, -2.25], [6.5641, -6.5726, -5.6911], [-2.1878, -13.1475, -4.5782], [6.5637, -6.5587, -8.0278], [4.3815, -10.9411, -9.1058], [-4.3733, -4.3891, -12.5269], [4.3735, -10.9405, -11.448], [-4.3883, -4.3747, -1.169], [6.5652, -8.7502, -2.2481], [-2.1888, -2.1884, -5.6785], [6.5639, -8.7592, -4.5901], [-2.1897, -2.1881, -8.0166], [-0.0075, -2.1888, -9.1054], [-0.0005, -4.3896, -12.5268], [0.0036, -2.1884, -11.4478], [0.0144, -4.3747, -1.1688], [-6.536, -8.7509, -2.2483], [2.1941, -2.1886, -5.6681], [-6.5615, -8.7498, -4.5874], [2.1793, -2.1886, -8.0044], [-4.3961, -10.9406, -9.1169], [4.3893, -4.3487, -12.5324], [-4.31, -10.9398, -11.4453], [4.4046, -4.3642, -1.1628], [0.0027, -15.3144, -9.1081], [-0.0005, 0.0127, -12.5269], [0.0021, -15.2902, -11.4473], [0.014, -0.0011, -1.1689], [-0.0198, -10.942, -3.3988], [-0.0008, -13.1297, -6.8481], [2.1949, -13.1283, -10.2716], [2.194, -10.9412, 0.0023], [4.3716, -10.9411, -3.4197], [-6.5637, -6.5645, 0.0003], [-4.3743, -6.5582, -3.4242], [-4.3774, -8.7523, -6.8478], [-2.1885, -8.7728, -10.297], [-2.1874, -6.559, -0.0019], [-0.0008, -6.5581, -3.4244], [-0.0003, -8.7527, -6.848], [2.1938, -8.754, -10.2723], [2.1891, -6.5646, -0.0001], [4.3777, -6.5708, -3.4238], [4.3755, -8.7536, -6.848], [6.5646, -8.7482, -10.2756], [6.5652, -6.5696, -0.0021], [-0.0012, -15.3239, -3.4239], [-4.3772, -4.3762, -6.8477], [-2.1884, -4.3809, -10.2757], [-2.1869, -2.1882, -0.0001], [0.0051, -2.188, -3.4199], [-0.0005, -4.3762, -6.8478], [2.1816, -4.3751, -10.2718], [2.1843, -2.1878, 0.0017], [-4.3566, -10.9406, -3.3996], [4.3758, -4.3773, -6.848], [-2.1884, -13.1093, -10.2967], [-0.0009, -0.0008, -6.8476], [-6.571, -8.7544, -10.2718]]}}}], "hops, with energies likewise": [{"hop": 1, "from form": 1, "to form": 1, "moves": ["La goes 4.0 Å along about ⟨20-1⟩, from La's site to La's site"], "saddle, eV": {"r²SCAN": 3.33, "PBEsol": 3.42, "RPBE": 3.07}, "r²SCAN Vineyard prefactor from form 1, THz": 72.0}], "directions": {"in the basal plane": {"the hops in one period of r²SCAN's route, each in some orientation and sense": [1, 1], "limiting hop": {"r²SCAN": 1, "PBEsol": 1, "RPBE": 1}, "migration barrier, eV": {"r²SCAN": 3.33, "PBEsol": 3.42, "RPBE": 3.07, "spread": "0.35 eV, or 11% of their mean size"}, "activation energy, with its formation, eV": {"r²SCAN": 4.08, "PBEsol": 4.33, "RPBE": 3.79, "spread": "0.54 eV, or 13% of their mean size"}, "r²SCAN migration volume": 16.3, "rates": {"r²SCAN unstable mode, i THz": 2.4, "r²SCAN Vineyard prefactor from form 1, in the fixed cell, THz": 72.0, "modes too soft to be harmonic, which count as 1.0 THz, with a slightly unstable one negative": [0.7, 0.8], "prefactor with thermal expansion, as used, THz": 3900.0, "log10 of the passages over one such saddle each way, per second, over the number of defects in the lowest form": {"100 °C": {"r²SCAN": -29.3, "PBEsol": -30.6, "RPBE": -25.9, "spread": 4.7}, "300 °C": {"r²SCAN": -13.7, "PBEsol": -14.5, "RPBE": -11.4, "spread": 3.1}, "400 °C": {"r²SCAN": -9.3, "PBEsol": -10.0, "RPBE": -7.4, "spread": 2.6}}}, "log10 of the defect's own diffusion coefficient at 300 °C, in cm²/s": {"r²SCAN": -29.0, "PBEsol": -29.8, "RPBE": -26.8}, "limiting saddle, in r²SCAN": {"moving atoms": [{"element": "La", "off the straight line": 0.23, "neighbours": {"Si": "2 at 2.85, 2 at 2.91"}, "Bader charge": 1.41, "Bader volume": 26.2}], "structure": {"elements, in order": "Si64La31", "positions": [[-2.3337, -8.5143, -2.3253], [-2.1448, -10.941, -5.6622], [-2.1928, -8.7523, -4.6095], [-2.2029, -10.941, -8.0081], [0.0137, -10.941, -9.1382], [0.0311, -13.1182, -12.5374], [-0.028, -10.9411, -11.5106], [0.1278, -13.552, -1.1016], [2.1618, -8.8157, -2.2311], [2.1087, -10.941, -5.6511], [2.1319, -8.7765, -4.5716], [2.1859, -10.941, -7.9769], [2.1614, -13.0661, -2.2311], [-6.5768, -6.5337, -5.6817], [2.1319, -13.1054, -4.5716], [-6.5671, -6.566, -8.014], [-4.3802, -6.5663, -9.1046], [-4.3223, -8.7853, -12.5437], [-4.3627, -6.5975, -11.4331], [-4.4097, -8.7948, -1.1813], [-2.1995, -4.3555, -2.2539], [-2.2258, -6.5748, -5.7068], [-2.2122, -4.3782, -4.596], [-2.1961, -6.5718, -8.0357], [0.0057, -6.5672, -9.0937], [0.0311, -8.7639, -12.5373], [0.0229, -6.576, -11.4246], [0.1286, -8.3295, -1.1013], [2.1717, -4.3893, -2.2688], [2.1761, -6.5955, -5.6817], [2.1834, -4.3877, -4.6083], [2.1857, -6.5632, -8.014], [4.3725, -6.563, -9.1045], [4.3921, -8.735, -12.5095], [4.3902, -6.5318, -11.433], [4.3652, -8.7326, -1.1575], [-2.3331, -13.3675, -2.325], [6.5271, -6.5544, -5.7068], [-2.1927, -13.1297, -4.6094], [6.5567, -6.5574, -8.0357], [4.3772, -10.941, -9.0952], [-4.3607, -4.3943, -12.5096], [4.4116, -10.941, -11.4287], [-4.3878, -4.3966, -1.1576], [6.5534, -8.7738, -2.2539], [-2.2112, -2.1883, -5.6772], [6.5406, -8.751, -4.596], [-2.1913, -2.1883, -8.0123], [-0.0011, -2.1883, -9.1038], [0.0099, -4.3805, -12.5278], [0.0142, -2.1882, -11.4415], [0.0009, -4.3416, -1.1735], [-6.5813, -8.7399, -2.2688], [2.1753, -2.1883, -5.6807], [-6.5693, -8.7416, -4.6083], [2.1823, -2.1882, -8.0153], [-4.3835, -10.941, -9.1409], [4.4306, -4.3438, -12.5436], [-4.3016, -10.9409, -11.4625], [4.3433, -4.3344, -1.1812], [0.0057, -15.3148, -9.0937], [0.0099, 0.004, -12.5278], [0.0228, -15.3061, -11.4246], [0.0008, -0.0349, -1.1735], [-0.895, -10.9405, -1.5941], [-0.0196, -13.104, -6.8267], [2.1967, -13.127, -10.2587], [2.3166, -10.9409, 0.0651], [4.3604, -10.941, -3.4126], [-6.5148, -6.6289, 0.0284], [-4.4134, -6.5313, -3.4389], [-4.388, -8.7578, -6.8648], [-2.1626, -8.7766, -10.3103], [-2.1791, -6.5179, 0.0205], [-0.0318, -6.5065, -3.4704], [-0.0195, -8.778, -6.8267], [2.1967, -8.755, -10.2586], [2.2383, -6.5001, 0.0286], [4.3396, -6.5978, -3.4388], [4.3583, -8.7609, -6.8451], [6.5781, -8.7523, -10.2697], [6.5736, -6.6115, 0.0205], [-0.0317, -15.3756, -3.4705], [-4.3945, -4.3684, -6.8452], [-2.1747, -4.377, -10.2698], [-2.1858, -2.1882, 0.0059], [-0.0157, -2.1882, -3.4376], [-0.0148, -4.3784, -6.8475], [2.2006, -4.3675, -10.2711], [2.1852, -2.1882, -0.0063], [-4.4145, -10.941, -3.4299], [4.3648, -4.3714, -6.8647], [-2.1626, -13.1054, -10.3102], [-0.0148, 0.0019, -6.8476], [-6.5522, -8.7618, -10.2711]]}}}, "along c": {"the hops in one period of r²SCAN's route, each in some orientation and sense": [1, 1], "limiting hop": {"r²SCAN": 1, "PBEsol": 1, "RPBE": 1}, "energies and rates": "the same as in the basal plane", "log10 of the defect's own diffusion coefficient at 300 °C, in cm²/s": {"r²SCAN": -28.3, "PBEsol": -29.1, "RPBE": -26.1}}}, "for reference, copper's vacancy, calculated alike": {"migration barrier, eV": {"r²SCAN": 0.81, "PBEsol": 0.82, "RPBE": 0.69}, "activation energy, with its formation, eV": {"r²SCAN": 1.96, "PBEsol": 2.07, "RPBE": 1.68}}, "doubts": ["Some of these results are doubtful; see the notes after them."], "notes_on_the_results": {"doubts": ["The potential's search left paths untried or unsettled that might be lower."]}, "run_times": ["r²SCAN relaxation of the crystal, and its stresses in each functional, in our DFT code (6 atoms): 198 s on 16 vCPUs (AMD EPYC).", "r²SCAN relaxation in our DFT code (96 atoms): 10 s on one H200.", "r²SCAN single point, with a search for lower electronic states, in our DFT code (96 atoms): 13 s on one H200.", "PBEsol single point, with a search for lower electronic states, in our DFT code (96 atoms): 12 s on one H200.", "RPBE single point, with a search for lower electronic states, in our DFT code (96 atoms): 13 s on one H200.", "r²SCAN vibrations in our DFT code, 2 runs (96 atoms): 11 to 15 s each on one H200.", "search for forms and paths on a learned potential (95 atoms): 3,906 s on 16 vCPUs (AMD EPYC).", "r²SCAN single points on proposed structures in our DFT code, 3 runs (95 atoms): 101 to 317 s each on 16 vCPUs (AMD EPYC, Intel Xeon).", "r²SCAN relaxation in our DFT code (95 atoms): 12 s on one H100.", "r²SCAN climbing-image elastic band in our DFT code (95 atoms): 31 s on one H100.", "r²SCAN single point, with a search for lower electronic states, in our DFT code, 2 runs (95 atoms): 17 to 20 s each on one H100.", "PBEsol single point, with a search for lower electronic states, in our DFT code, 2 runs (95 atoms): 13 to 18 s each on one H100.", "RPBE single point, with a search for lower electronic states, in our DFT code, 2 runs (95 atoms): 13 to 14 s each on one H100.", "r²SCAN vibrations, for some of the atoms, in our DFT code, 6 runs (95 atoms): 56 to 113 s each on one H100."]}